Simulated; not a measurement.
{"material": "Fm-3m PbSe(100) on P-3m1 PtS₂(0001)", "family": "junctions of semiconductors and insulators", "design": {"substrate": "PtS2", "film": "PbSe", "fit": 1}, "method": "One abrupt interface between two stoichiometric slabs in vacuum, at 0 K, with the film strained to the substrate. Indices are on the axes of each space group's standard setting. Each crystal was relaxed beforehand in r²SCAN+rVV10 in VASP. The learned potential PET-MAD ranked its faces and endings, and with D3 chose the arrangement, and but for magnetic metals and some other magnets set the film's thinning and inner displacements and each slab's far face, which DFT holds as they are. r²SCAN+rVV10 in our DFT code (PAW, 480 eV, dipole correction) relaxed up to 6 Å on each side of the interface, and the same atoms of each slab alone, for up to three pairs of endings. The values are those of the pair with the highest work of separation less the cost of its two cuts, which is the potential's less what the bare slabs gain in DFT. Band edges are those of the unstrained bulk crystals in HSE06, plus any spin–orbit shift, lined up by the atoms' potentials in each slab's middle, and followed to the interface along any field there. The spin–orbit shifts of PbSe are HSE06's own, on that build. They're how far the whole zone's edges move, against the mean potential, when the coupling is turned on. The spin–orbit shifts of PtS₂ are from r²SCAN in VASP.", "check_against_measurements": {"summary": "The valence offsets were compared with published measurements on 103 pairs, whatever face was measured, and the conduction offsets on 40, many of them derived from measured gaps. They were 0.91 and 0.93 eV off (root mean square). Half of the valence offsets were within 0.38 eV, but 19 missed by over 1 eV, and the worst by 3.9 eV. Sorted afterwards, those with a face that is said to be made neutral by a partly filled plane, or with a warning of a field, did no better than predicting no change, and those with a gap of over 6 eV were about 1.2 eV off. The work and the dipole are unchecked. About a fifth of the library was added after this comparison: most of its magnets, ordered alloys and semimetals, every crystal of over 24 atoms, and those with Pr, Nd or a noble gas.", "properties": {"valence offset": {"bar": "missed, with a mean error in a change of 0.92 eV, against a bar of 0.35 and 1.76 for predicting no change", "least_change_taken_as_resolved": "0.95 eV"}, "conduction offset": {"bar": "missed, with a mean error in a change of 0.70 eV, against a bar of 0.35 and 1.42 for predicting no change", "least_change_taken_as_resolved": "0.95 eV"}}}, "known_limit": "Our DFT code often warns that a k-mesh, which is shifted off Γ, lacks the crystal's symmetry. For 107 bulk crystals with that warning, the HSE06 gaps were within 0.1 eV of VASP's. Its effect on the slabs is untested.", "warnings": ["Nothing tests how far the two crystals would react in time, or whether this interface could be grown. Other faces, endings or oxygen contents can give very different values."], "caution": "Some of these results are doubtful; see the notes after them.", "substrate": {"formula": "PtS2", "space_group": "P-3m1", "lattice_lengths_A": [3.556, 3.556, 5.094], "face": "(0001)", "cells_in_the_ending": 1, "outer_planes_before_relaxing": "S, Pt at 1.2 Å, S at 2.5 Å", "on_the_relaxed_bare_face": "each element's outermost atom lies at a depth of 0.0 Å for S and 1.2 Å for Pt", "hse06_gap_eV": 1.2, "r2scan_rvv10_gap_without_spin_orbit_coupling_eV": 0.73, "spin_orbit_coupling_included": true, "bare_ionisation_energy_eV": 5.98, "bare_electron_affinity_eV": 4.78}, "film": {"formula": "PbSe", "space_group": "Fm-3m", "lattice_lengths_A": [6.145, 6.145, 6.145], "face": "(100)", "cells_in_the_ending": 1, "outer_planes_before_relaxing": "PbSe, PbSe at 3.1 Å", "on_the_relaxed_bare_face": "each element's outermost atom lies at a depth of 0.0 Å for Se and 0.0 Å for Pb", "note": "The lattice lengths are the unstrained crystal's, and the bare levels the strained film's.", "hse06_gap_eV": 0.15, "r2scan_rvv10_gap_without_spin_orbit_coupling_eV": 0.57, "spin_orbit_coupling_included": true, "bare_ionisation_energy_eV": 4.45, "bare_electron_affinity_eV": 4.3}, "fit": "3 cells of PbSe(100) on 5 of PtS₂(0001), with [001] along [1-100], in 54.8 Å² and 123 atoms; the film is strained by +0.2% and −3.5% in the plane and +0.7% along its normal", "values": {"valence_offset_eV": 0.89, "conduction_offset_eV": -0.15, "work_of_separation_J_per_m2": 0.43, "shortest_distance_across_A": 3.33, "interface_dipole_eV": -0.63, "alignment": "straddling (type I), with the lower conduction edge in PbSe and the higher valence edge in PbSe"}, "standard_errors": {"valence_offset_eV": 0.2, "conduction_offset_eV": 0.2, "interface_dipole_eV": 0.2}, "definitions": {"valence_offset_eV": "The film's valence edge less the substrate's.", "conduction_offset_eV": "The film's conduction edge less the substrate's.", "work_of_separation_J_per_m2": "The energy to part the interface into two relaxed slabs, with the film still strained.", "shortest_distance_across_A": "The shortest distance between an atom of the substrate and one of the film.", "interface_dipole_eV": "How far joining raises the film's levels against the substrate's, from where a common vacuum level puts them.", "standard_errors": "Rough allowances for tied endings, a field in a slab, charge in r²SCAN's bands or a semimetal's gap on the k-mesh. They aren't statistical, and leave out the method's own error."}, "search": ["the learned potential PET-MAD, with D3's dispersion, relaxed 32 placings, and has a work of separation of 0.55 J/m² for this one", "PtS₂ ends, before relaxing and in one cell of its face, in S, Pt at 1.2 Å, S at 2.5 Å", "PbSe ends, before relaxing and in one cell of its face, in PbSe, PbSe at 3.1 Å"], "other_endings": [], "bonding": "shortest distance across 3.33 Å (Pb–S, the film's atom first); contacts within 1.17 times their covalent radii and 0.7 Å of both atoms' shortest: none", "structure": {"cell_A": [[0.0, 6.159, 0.0], [-8.89, -3.08, 0.0], [0.0, 0.0, 60.48]], "symbols": "S Pt S S Pt S S Pt S S Pt S S Pt S S Pt S S Pt S S Pt S S Pt S S Pt S S Pt S S Pt S S Pt S S Pt S S Pt S S Pt S S Pt S S Pt S S Pt S S Pt S S Pt S S Pt S S Pt S S Pt S S Pt S Pb Se Pb Se Pb Se Pb Se Pb Se Pb Se Pb Se Pb Se Pb Se Pb Se Pb Se Pb Se Pb Se Pb Se Pb Se Pb Se Pb Se Pb Se Pb Se Pb Se Pb Se Pb Se Pb Se Pb Se", "substrate_atoms": 75, "positions_from_the_learned_potential_A": [[-5.34, 1.02, 6.52], [-7.12, -0.01, 7.76], [-7.12, 2.05, 8.97], [-5.33, 1.03, 11.6], [-7.11, 0.0, 12.83], [-7.11, 2.05, 14.05], [-5.33, 1.03, 16.7], [-7.11, 0.0, 17.92], [-7.11, 2.05, 19.15], [-5.33, 1.03, 21.79], [-7.11, 0.0, 23.02], [-7.11, 2.05, 24.24], [-5.33, 1.03, 26.93], [-7.11, -0.01, 28.14], [-7.11, 2.05, 29.38], [-1.78, 1.02, 6.52], [-3.56, -0.01, 7.76], [-3.56, 2.05, 8.97], [-1.78, 1.03, 11.6], [-3.56, 0.0, 12.83], [-3.56, 2.05, 14.05], [-1.78, 1.03, 16.7], [-3.56, 0.0, 17.92], [-3.56, 2.05, 19.15], [-1.78, 1.03, 21.79], [-3.56, 0.0, 23.02], [-3.56, 2.05, 24.24], [-1.78, 1.0, 26.91], [-3.55, -0.0, 28.14], [-3.56, 2.06, 29.38], [-3.56, 4.1, 6.52], [-5.34, 3.07, 7.76], [-5.34, -1.03, 8.97], [-3.56, 4.11, 11.6], [-5.33, 3.08, 12.83], [-5.33, -1.03, 14.05], [-3.56, 4.11, 16.7], [-5.33, 3.08, 17.92], [-5.33, -1.03, 19.15], [-3.56, 4.11, 21.79], [-5.33, 3.08, 23.02], [-5.33, -1.03, 24.24], [-3.56, 4.1, 26.92], [-5.33, 3.08, 28.15], [-5.34, -1.01, 29.38], [-7.12, -2.06, 6.52], [-0.0, 6.15, 7.76], [-0.0, 2.05, 8.97], [-7.11, -2.05, 11.6], [0.0, 0.0, 12.83], [-8.89, -1.03, 14.05], [-7.11, -2.05, 16.7], [0.0, 0.0, 17.92], [-8.89, -1.03, 19.15], [-7.11, -2.05, 21.79], [0.0, 0.0, 23.02], [-8.89, -1.03, 24.24], [-7.11, -2.06, 26.92], [-8.89, 3.06, 28.12], [-0.0, 2.02, 29.35], [-0.0, 4.1, 6.52], [-1.78, 3.07, 7.76], [-1.78, 5.13, 8.97], [-0.0, 4.11, 11.6], [-1.78, 3.08, 12.83], [-1.78, 5.13, 14.05], [-0.0, 4.11, 16.7], [-1.78, 3.08, 17.92], [-1.78, 5.13, 19.15], [-0.0, 4.11, 21.79], [-1.78, 3.08, 23.02], [-1.78, 5.13, 24.24], [-8.88, 1.0, 26.91], [-1.78, 3.06, 28.12], [-1.77, 5.1, 29.35], [-2.38, 0.34, 53.93], [-2.37, 3.41, 53.96], [-2.38, 3.41, 51.04], [-2.38, 0.33, 51.03], [-2.38, 0.34, 47.83], [-2.38, 3.42, 47.83], [-2.38, 3.42, 44.74], [-2.38, 0.34, 44.74], [-2.38, 0.34, 41.65], [-2.38, 3.42, 41.65], [-2.38, 3.42, 38.55], [-2.38, 0.34, 38.55], [-2.38, 0.36, 35.35], [-2.37, 3.44, 35.38], [-2.38, 3.35, 32.33], [-2.38, 0.39, 32.5], [-8.3, 0.34, 53.93], [-8.3, -2.75, 53.96], [-8.31, -2.75, 51.04], [-8.3, 0.33, 51.03], [-8.31, 0.34, 47.83], [-8.31, -2.74, 47.83], [-8.31, -2.74, 44.74], [-8.31, 0.34, 44.74], [-8.31, 0.34, 41.65], [-8.31, -2.74, 41.65], [-8.31, -2.74, 38.55], [-8.31, 0.34, 38.55], [-8.3, 0.36, 35.35], [-8.3, -2.72, 35.38], [-8.3, -2.8, 32.33], [-8.3, 0.39, 32.5], [-5.34, 3.42, 53.93], [-5.33, 0.33, 53.96], [-5.34, 0.33, 51.04], [-5.34, 3.41, 51.03], [-5.34, 3.42, 47.83], [-5.34, 0.34, 47.83], [-5.34, 0.34, 44.74], [-5.34, 3.42, 44.74], [-5.34, 3.42, 41.65], [-5.34, 0.34, 41.65], [-5.34, 0.34, 38.55], [-5.34, 3.42, 38.55], [-5.34, 3.43, 35.36], [-5.34, 0.35, 35.4], [-5.34, 0.27, 32.34], [-5.34, 3.44, 32.51]], "relaxed_positions_A": [[-5.34, 1.02, 6.52], [-7.12, -0.01, 7.76], [-7.12, 2.05, 8.97], [-5.33, 1.03, 11.6], [-7.11, 0.0, 12.83], [-7.11, 2.05, 14.05], [-5.33, 1.03, 16.7], [-7.11, 0.0, 17.92], [-7.11, 2.05, 19.15], [-5.33, 1.03, 21.79], [-7.11, 0.0, 23.02], [-7.11, 2.05, 24.24], [-5.33, 1.0, 26.92], [-7.12, -0.03, 28.13], [-7.11, 2.03, 29.37], [-1.78, 1.02, 6.52], [-3.56, -0.01, 7.76], [-3.56, 2.05, 8.97], [-1.78, 1.03, 11.6], [-3.56, 0.0, 12.83], [-3.56, 2.05, 14.05], [-1.78, 1.03, 16.7], [-3.56, 0.0, 17.92], [-3.56, 2.05, 19.15], [-1.78, 1.03, 21.79], [-3.56, 0.0, 23.02], [-3.56, 2.05, 24.24], [-1.78, 0.98, 26.9], [-3.55, -0.03, 28.13], [-3.57, 2.03, 29.37], [-3.56, 4.1, 6.52], [-5.34, 3.07, 7.76], [-5.34, -1.03, 8.97], [-3.56, 4.11, 11.6], [-5.33, 3.08, 12.83], [-5.33, -1.03, 14.05], [-3.56, 4.11, 16.7], [-5.33, 3.08, 17.92], [-5.33, -1.03, 19.15], [-3.56, 4.11, 21.79], [-5.33, 3.08, 23.02], [-5.33, -1.03, 24.24], [-3.55, 4.08, 26.91], [-5.33, 3.06, 28.13], [-5.34, -1.04, 29.37], [-7.12, -2.06, 6.52], [-0.0, 6.15, 7.76], [-0.0, 2.05, 8.97], [-7.11, -2.05, 11.6], [0.0, 0.0, 12.83], [-8.89, -1.03, 14.05], [-7.11, -2.05, 16.7], [0.0, 0.0, 17.92], [-8.89, -1.03, 19.15], [-7.11, -2.05, 21.79], [0.0, 0.0, 23.02], [-8.89, -1.03, 24.24], [-7.11, -2.08, 26.91], [-8.89, 3.04, 28.12], [-0.0, 2.0, 29.36], [-0.0, 4.1, 6.52], [-1.78, 3.07, 7.76], [-1.78, 5.13, 8.97], [0.0, 4.11, 11.6], [-1.78, 3.08, 12.83], [-1.78, 5.13, 14.05], [0.0, 4.11, 16.7], [-1.78, 3.08, 17.92], [-1.78, 5.13, 19.15], [0.0, 4.11, 21.79], [-1.78, 3.08, 23.02], [-1.78, 5.13, 24.24], [-8.89, 0.98, 26.9], [-1.78, 3.04, 28.12], [-1.78, 5.08, 29.36], [-2.37, 0.4, 53.9], [-2.37, 3.47, 53.93], [-2.37, 3.47, 51.02], [-2.37, 0.39, 51.0], [-2.38, 0.4, 47.81], [-2.38, 3.48, 47.81], [-2.38, 3.48, 44.71], [-2.38, 0.4, 44.71], [-2.38, 0.4, 41.62], [-2.38, 3.48, 41.62], [-2.38, 3.48, 38.53], [-2.38, 0.4, 38.53], [-2.38, 0.39, 35.37], [-2.38, 3.49, 35.35], [-2.38, 3.44, 32.4], [-2.38, 0.44, 32.46], [-8.3, 0.4, 53.9], [-8.29, -2.69, 53.93], [-8.3, -2.69, 51.02], [-8.3, 0.39, 51.0], [-8.3, 0.4, 47.81], [-8.3, -2.68, 47.81], [-8.3, -2.68, 44.71], [-8.3, 0.4, 44.71], [-8.3, 0.4, 41.62], [-8.3, -2.68, 41.62], [-8.3, -2.68, 38.53], [-8.3, 0.4, 38.53], [-8.3, 0.39, 35.37], [-8.3, -2.67, 35.35], [-8.3, -2.72, 32.4], [-8.3, 0.44, 32.46], [-5.33, 3.48, 53.9], [-5.33, 0.39, 53.93], [-5.34, 0.39, 51.02], [-5.34, 3.47, 51.0], [-5.34, 3.48, 47.81], [-5.34, 0.4, 47.81], [-5.34, 0.4, 44.71], [-5.34, 3.48, 44.71], [-5.34, 3.48, 41.62], [-5.34, 0.4, 41.62], [-5.34, 0.4, 38.53], [-5.34, 3.48, 38.53], [-5.34, 3.46, 35.38], [-5.34, 0.39, 35.36], [-5.34, 0.37, 32.39], [-5.34, 3.49, 32.48]], "largest_force_eV_per_A": 0.013}, "notes_on_the_results": {"warnings": ["Spin–orbit coupling may close or invert PbSe's gap, so its edges may be out by a few tenths of an eV.", "In r²SCAN's narrower gaps the two crystals' bands overlap, so charge that passes between them may make the offsets too small.", "The comparison with measurements had no search of the whole zone, and took every spin–orbit shift from r²SCAN, so it doesn't test how the edges of PbSe are found here."]}, "run_times": ["structure search with the learned potential PET-MAD and D3 (123 atoms): 207 s on 16 vCPUs (AMD EPYC).", "r²SCAN+rVV10 potentials and edges of a bulk crystal in our DFT code, 2 runs (2 to 3 atoms): 4 s each on 16 vCPUs (AMD EPYC).", "HSE06 band edges of a bulk crystal in our DFT code, 2 runs (2 to 3 atoms): 6 s each on 16 vCPUs (AMD EPYC, Intel Xeon).", "r²SCAN+rVV10 relaxation of a slab in our DFT code, 3 runs (48 to 123 atoms): 49 to 468 s each on 16 vCPUs (AMD EPYC).", "r²SCAN+rVV10 single point of a slab in our DFT code, 3 runs (48 to 123 atoms): 28 to 296 s each on 16 vCPUs (AMD EPYC).", "HSE06 band edges of PtS₂, at listed points and over the zone, in our DFT code (3 atoms): 11 s on 16 vCPUs (AMD EPYC).", "HSE06 band edges of PbSe, at listed points and over the zone, in our DFT code (2 atoms): 9 s on 16 vCPUs (Intel Xeon).", "HSE06 band edges of PbSe over the zone, without and with spin–orbit coupling, each started from r²SCAN, in our DFT code (2 atoms): 41 s on 16 vCPUs (Intel Xeon)."]}